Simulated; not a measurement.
{"film": "amorphous In–Ga–Zn oxide (In:Ga:Zn = 3:2:1)", "defect": "a doubly ionised oxygen vacancy", "series": "Oxygen vacancies in whole cells of amorphous In–Ga–Zn oxides, from film to film", "method": "Plane-wave PAW DFT in our DFT code, at the one k-point (¼, ¼, ¼) and at the film's own fixed lattice. r²SCAN found the structures, with the middle of a smooth cutoff at 330 eV in the searches and then at 540 eV. HSE06, DD-PBE0 and HISS are single points at those structures, at 510 eV. DD-PBE0 has 1/ε∞ = 0.267 of exact exchange, by the film's calculated ε∞, and HISS is a double range-separated hybrid. An even number of electrons was relaxed without spin, and then tested for a lower magnetic state in r²SCAN, but not in the hybrids. \"HSE06, relaxed\" has each structure converged again in HSE06. The search alone was at the k-point (½, ½, ½). A site is named by the metals about its O in the perfect film. A vacancy's site is the O's place that is left over when all O are matched to those by the least movement. The vacancy was relaxed at every O, and again with each near O halfway into it. Further starts came from a learned potential, which relaxed nine hard shakes at every O, and annealed the 16 lowest sites for 16 ps at up to 900 K. The neutral vacancy was relaxed at every O and about the lowest ionised forms, with metals drawn together, but had no anneal of its own, which may raise the level. A neutral form counts only if it keeps its electrons, though one that gives them to the conduction band may lie lower. A minimum or a hop wasn't kept if its atoms that move over 0.5 Å (16 or more, for a neutral form) form a chain across the cell, and so join their own images. A glass can relax for good when it's disturbed. So at low or limiting minima the defect was undone and the film relaxed, and any gain of over 0.05 eV was added back there, and at each minimum that is nearer to that film than to the first. That test can miss a gain, so a low site may still owe some of its depth to one. It can also find a gain that a form hadn't taken, which puts that form too high. A vacancy's O was put back in its own place and in other holes, 24 of them for the lowest sites. Hops between those minima were then tried in rounds, the likeliest to carry the flow first, by nudged elastic bands, and each saddle was converged and relaxed down both sides. It gets the lesser of their gains, and lies no lower than either. A converged elastic band also joins its own ends, at its top, and a low one that failed to was run longer, with twice the images. A band can step over a narrow saddle or a gain, or pass through a minimum or a hop that spans the cell, and so may join its ends too low. A minimum's chain across the cell was counted from the first film. But once the search had ended, up to two refused minima of charge +2 were tested further, if they lay over 0.05 eV under the lowest and had no chain as counted from a film that had relaxed for good. Each was kept if it stayed that low after more tests for a gain, and also after allowing for its change against plain vacancies in a cell four times as large. A gain that those tests found was also added back at any kept minimum that is nearer to its film than to every earlier one. The long-range barrier is the top of the lowest way that was found from a site to its own periodic image, over the cell's lowest site, without the zero-point energy. The diffusivity D is that of one defect in equilibrium on the whole periodic network, as the mean of three axes. The search aims at the lowest way in any direction, so D is often that of one channel, which repeats from cell to cell. Rates are from harmonic transition-state theory with quantum modes and no thermal expansion, times Skodje and Truhlar's tunnelling factor for a parabolic barrier. A prefactor is one saddle's rate divided by exp(−barrier/kT), so it includes the zero-point energy, which the barrier leaves out. Every method's rate has r²SCAN's prefactor, in which any other mode within 15 cm⁻¹ of zero counts as 15. The modes are the whole cell's, at the search's settings. A site's share of the time includes its vibrations' free energy, and a rate from the lowest site counts only for that site's share. Only the sites and saddles that matter most were converged at 540 eV, and have their own hybrids and modes. The rest keep the search's energies, moved as those moved on average, though a hybrid can reorder them by a few tenths of an eV. A linear fit of ours, of the hybrids' energies to interatomic distances, then picked any further minima of charge +2 that a hybrid might put under the lowest, and up to three of those were converged too. One was passed over if it lay in another relaxed film, or if its own or a neighbour's undoing showed a gain in r²SCAN, or by that fit one of over half its depth in a hybrid. No value is the fit's. It also picked saddles to converge, where their assumed heights made a hybrid's way across seem too low or too high. A step's free energy is never taken as lower than that of either end. Where unconverged minima more than halved D in that way, the weightiest were converged too. A missed hop would make D too low, and a missed deeper site too high. A real film also has rarer and deeper sites than one cell, and other defects that trap, so fewer defects should move more slowly there. A formation energy has the Fermi level at the same method's conduction edge, with the atoms at rest, counts O from ½O₂ and H from ½H₂, and has Kumagai and Oba's correction for a charge's images, as the mean over the cell's converged structures at that charge. The level is the Fermi level at which the lowest forms that were found at the two charges tie, wherever they lie in the cell. It's counted from that edge, so one in the gap is negative. D is the vacancy's, as the net flow of O that it carries, and not a tracer's. D at the edge is for the Fermi level at the conduction edge, if the ionised vacancy freely becomes the cell's lowest neutral one, which is assumed not to move. That one's hops would raise it, and a lower neutral form would lower it. It leaves out the charge +1, and the change in vibrations between those two. In, Ga and Zn count as bonded to O within 2.65, 2.35 and 2.5 Å, and to H within 2.45, 2.2 and 2.25. A bond to O is broken or made if it passes that by 0.15 Å on both sides.", "film's_making": "The film is modelled by 8 cubic, periodic and stoichiometric cells of 174 atoms, with no surface and no hydrogen of their own. A learned potential cooled each from a melt, at 10 K/ps from 1,900 to 700 K, at no pressure. r²SCAN relaxed the cells to zero pressure, though a cube keeps a shear stress of about 1 GPa, and aged them: it put a vacancy (neutral, and +2) or a proton at each O, or a hydride beside each metal atom, relaxed, undid that and relaxed again, and kept any form that was over 0.04 eV lower with no O–O or metal–metal bond. A wider search can still find lower ones. A sputtered or ALD film isn't made so, and its structure may differ.", "known_errors": "An ionised vacancy's change fills much of so small a cell, so one cell's figures are rough. In six cells of different compositions, r²SCAN's search went on with more starts at every O, about 65% more hops and a longer anneal at 1,000 K. That found a lower way across in three, by 0.10 to 0.32 eV, and moved the barrier by 0.13 eV (root mean square; 9%) and D at 300 °C by 0.9 of a decade. In 12 cells the lowest site and the two weightiest saddles were converged again in a cell eight times as large, in r²SCAN at the lower cutoff and with no new search. The heights of 19 saddles moved by 0.27 eV (root mean square; 19% of the mean barrier), and by up to 0.8, while 5 didn't converge. None of those cells was of lowered density. A minimum that is nearer to several relaxed films than to the first takes the greatest of their gains, which may be too much. At the search's own sites every method takes r²SCAN's gain, which the lowest has in about a third of the cells. Some of a site's depth in a hybrid may be a gain of the film's that r²SCAN lacks. The remaining tests were of single hops in such films. At the full cutoff and with opposite finite differences, 12 hops' r²SCAN prefactors moved by 0.08 of a decade (root mean square; 20%), but the harmonic approximation itself wasn't tested. At the same structures, 31 r²SCAN barriers differed in VASP by 0.05 eV (root mean square; 6%). Against the RPA at the same structures, 36 barriers of defects with H were on average 12% lower in r²SCAN, and 7 to 8% in HSE06 and DD-PBE0, while HISS's scattered by 12%. For 24 of bare vacancies, the root mean square difference was 5% in HSE06 and DD-PBE0, 10% in r²SCAN and 14% in HISS.", "lab_check": "We found no measured barrier or rate that is known to be this defect's, so these values are unchecked. Models of films' anneals and transistors' drift that were built on like calculations have missed their tests against measurements.", "cell": {"name": "cell 1", "atoms": "In36 Ga24 Zn12 O102", "side_Å": 13.07, "film's_density_g/cm³": 6.15, "defects_per_cm³": "4e+20"}, "search": "769 relaxations and 630 tried hops gave 455 minima and 298 saddles that were kept. Of those, 5 sites and 23 tops were converged at 540 eV and kept, which in r²SCAN at 300 °C have 95% of the defect's time and 63% of the resistance. The main ones are given.", "lowest_sites": [{"site": "O 90 (In3Zn)", "film's_change": {"furthest_move": "Zn by 1.93 Å", "move_over_0.5_Å": "1 Zn, 15 O, 5 In and 1 Ga", "bonds_broken": "6 In–O, 2 Ga–O and 3 Zn–O", "bonds_made": "6 In–O, 1 Ga–O and 3 Zn–O"}, "over_the_lowest_eV": {"r²SCAN": 0.0, "HSE06": 0.0, "DD-PBE0": 0.0, "HISS": 0.0, "HSE06, relaxed": 0.0}, "share_of_the_defect's_time_in_r²SCAN": {"100 °C": "74%", "400 °C": "25%"}}, {"site": "O 78 (In3Ga)", "film's_change": {"furthest_move": "O by 1.96 Å", "move_over_0.5_Å": "16 O, 1 Zn, 5 In and 2 Ga", "bonds_broken": "8 In–O, 1 Ga–O and 3 Zn–O", "bonds_made": "6 In–O, 1 Ga–O and 2 Zn–O"}, "over_the_lowest_eV": {"r²SCAN": 0.07, "HSE06": 0.09, "DD-PBE0": 0.09, "HISS": 0.1, "HSE06, relaxed": 0.08}, "share_of_the_defect's_time_in_r²SCAN": {"100 °C": "5%", "400 °C": "4%"}}, {"site": "O 129 (InGaZn)", "film's_change": {"furthest_move": "Zn by 0.84 Å", "move_over_0.5_Å": "1 Zn and 3 O", "bonds_broken": "2 In–O and 1 Ga–O"}, "over_the_lowest_eV": {"r²SCAN": 0.2, "HSE06": 0.34, "DD-PBE0": 0.35, "HISS": 0.39, "HSE06, relaxed": 0.32}, "share_of_the_defect's_time_in_r²SCAN": {"100 °C": "7%", "400 °C": "28%"}}], "lowest_way_across_in_r²SCAN": {"steps": 19, "sites": "O 166 (In3Zn), O 90 (In3Zn), O 78 (In3Ga), O 90 (In3Zn), O 120 (In2GaZn), O 94 (In2Ga), O 117 (In3), O 103 (In2Ga), O 112 (In2GaZn), O 114 (In3Zn), O 166 (In3Zn)"}, "limiting_steps": [{"step": "O moves into the vacancy", "top": "a saddle", "sites": ["In2Ga", "In3"], "O_moves_Å": 1.65, "film's_change": {"furthest_move": "O by 1.96 Å", "move_over_0.5_Å": "3 O and 1 In", "bonds_broken": "3 In–O, 1 Ga–O and 1 Zn–O", "bonds_made": "2 In–O"}, "moving_O's_metals": "Ga at 1.85 Å (5 O), In at 2.09 Å (5 O), In at 2.61 Å (6 O)", "atoms_within_3.5_Å_of_the_moving_O_xyz": "O 0.00 0.00 0.00; Ga -0.80 0.29 1.64; In -0.18 1.05 -1.80; In 1.85 1.24 1.37; O 0.85 -0.17 2.65; O -0.13 2.08 1.95; In -0.17 -2.82 -1.02; O 1.84 0.76 -2.26; O -2.63 0.66 1.44; Zn 2.64 -0.75 -1.43; O 0.95 -2.91 0.82; O -1.38 -1.52 2.49; O -2.29 1.54 -1.69; O 3.24 -0.03 0.43", "imaginary_wavenumber_cm⁻¹": 84, "over_the_lowest_site_eV": {"r²SCAN": 1.17, "HSE06": 1.46, "DD-PBE0": 1.5, "HISS": 1.79, "HSE06, relaxed": 1.47}, "prefactor_from_r²SCAN's_lowest_site_THz": {"100 °C": 30.0, "200 °C": 23.0, "300 °C": 19.0, "400 °C": 18.0}, "share_of_the_network's_resistance_in_r²SCAN": {"100 °C": "10%", "400 °C": "16%"}}, {"step": "O moves into the vacancy", "top": "a saddle", "sites": ["In2Ga", "In3Zn"], "O_moves_Å": 2.97, "film's_change": {"furthest_move": "O by 2.97 Å", "move_over_0.5_Å": "6 O, 1 In and 1 Zn", "bonds_broken": "4 In–O and 2 Zn–O", "bonds_made": "3 In–O"}, "moving_O's_metals": "In at 1.99 Å (5 O), In at 2.13 Å (5 O)", "atoms_within_3.5_Å_of_the_moving_O_xyz": "O 0.00 0.00 0.00; In 0.01 -1.35 -1.46; In -1.86 0.82 0.64; O -0.61 0.62 2.48; In 1.37 0.90 2.27; O -1.96 2.01 -1.20; O 2.04 -2.22 -0.51; In -0.99 -1.49 2.55; O -1.87 -1.00 -2.45; O 2.08 2.48 0.63; Ga 3.23 -0.89 0.10; O 0.93 -2.37 2.23; In 2.34 2.09 -1.46; O -3.45 -0.38 0.06", "imaginary_wavenumber_cm⁻¹": 62, "over_the_lowest_site_eV": {"r²SCAN": 1.36, "HSE06": 1.53, "DD-PBE0": 1.56, "HISS": 1.68, "HSE06, relaxed": 1.53}, "prefactor_from_r²SCAN's_lowest_site_THz": {"100 °C": 180.0, "200 °C": 160.0, "300 °C": 150.0, "400 °C": 140.0}, "share_of_the_network's_resistance_in_r²SCAN": {"100 °C": "4%", "400 °C": "15%"}}, {"step": "O moves into the vacancy", "top": "a saddle", "sites": ["In2Zn", "InGa2"], "O_moves_Å": 1.84, "film's_change": {"furthest_move": "O by 1.84 Å", "move_over_0.5_Å": "3 O, 1 Ga and 1 In", "bonds_broken": "2 In–O and 1 Ga–O", "bonds_made": "1 In–O and 1 Ga–O"}, "moving_O's_metals": "Ga at 1.88 Å (5 O), In at 2.00 Å (4 O)", "atoms_within_3.5_Å_of_the_moving_O_xyz": "O 0.00 0.00 0.00; Ga -1.13 1.41 -0.52; In 0.68 -0.18 1.87; O -1.51 -0.17 -1.96; O 0.32 2.58 0.19; Ga 1.80 1.61 -1.06; Ga 0.22 -0.51 -2.60; O 2.74 0.13 -0.15; O 0.60 -2.09 -1.71; O -2.34 1.43 0.85; In 2.35 -1.88 -0.45; In -1.51 -2.36 -1.22; O 1.26 -2.68 1.05; O 1.75 0.52 -2.64", "imaginary_wavenumber_cm⁻¹": 113, "over_the_lowest_site_eV": {"r²SCAN": 1.29, "HSE06": 1.56, "DD-PBE0": 1.6, "HISS": 1.85, "HSE06, relaxed": 1.55}, "prefactor_from_r²SCAN's_lowest_site_THz": {"100 °C": 56.0, "200 °C": 42.0, "300 °C": 36.0, "400 °C": 33.0}, "share_of_the_network's_resistance_in_r²SCAN": {"100 °C": "11%", "400 °C": "11%"}}, {"step": "O moves into the vacancy", "top": "a saddle", "sites": ["In2Ga", "In3"], "O_moves_Å": 1.86, "film's_change": {"furthest_move": "O by 1.86 Å", "move_over_0.5_Å": "3 O and 3 In", "bonds_broken": "1 In–O, 1 Ga–O and 1 Zn–O", "bonds_made": "4 In–O and 1 Ga–O"}, "moving_O's_metals": "In at 2.05 Å (5 O), In at 2.10 Å (5 O), In at 2.62 Å (6 O)", "atoms_within_3.5_Å_of_the_moving_O_xyz": "O 0.00 0.00 0.00; In -1.58 -0.27 1.27; In -0.15 0.81 -1.93; In 1.03 2.29 0.75; O 1.54 1.84 -1.29; O 1.04 -1.90 1.82; In 1.59 -2.38 -0.14; O 2.60 0.87 1.30; O -1.97 1.95 -1.29; O -3.10 -0.75 -0.22; Ga 2.11 -0.52 2.43; O -2.64 1.59 1.33; O 0.41 -0.76 -3.38; O -1.68 -1.98 2.34", "imaginary_wavenumber_cm⁻¹": 130, "over_the_lowest_site_eV": {"r²SCAN": 1.19, "HSE06": 1.53, "DD-PBE0": 1.59, "HISS": 1.94, "HSE06, relaxed": 1.52}, "prefactor_from_r²SCAN's_lowest_site_THz": {"100 °C": 58.0, "200 °C": 40.0, "300 °C": 33.0, "400 °C": 29.0}, "share_of_the_network's_resistance_in_r²SCAN": {"100 °C": "9%", "400 °C": "6%"}, "sets_the_barrier_in": ["HSE06", "HSE06, relaxed"]}, {"step": "O moves into the vacancy", "top": "a saddle", "sites": ["In2Ga2", "InGa2Zn"], "O_moves_Å": 2.0, "film's_change": {"furthest_move": "O by 2.00 Å", "move_over_0.5_Å": "2 O", "bonds_broken": "2 Ga–O and 1 Zn–O", "bonds_made": "2 In–O"}, "moving_O's_metals": "Ga at 1.78 Å (4 O), Ga at 1.80 Å (4 O)", "atoms_within_3.5_Å_of_the_moving_O_xyz": "O 0.00 0.00 0.00; Ga 0.93 1.16 -0.98; Ga 0.08 -1.79 0.02; O -0.26 2.56 -0.87; O -1.47 -2.09 0.97; O 1.76 -2.41 0.46; O 2.52 1.74 -0.37; O 1.52 0.56 -2.63; O -0.56 -2.62 -1.54; In -2.13 1.77 -1.66; Zn -2.39 -0.84 2.10; In 0.75 0.42 3.28; Zn 3.14 -0.94 1.09; O 0.73 2.64 2.11", "imaginary_wavenumber_cm⁻¹": 81, "over_the_lowest_site_eV": {"r²SCAN": 1.42, "HSE06": 1.55, "DD-PBE0": 1.57, "HISS": 1.6, "HSE06, relaxed": 1.53}, "prefactor_from_r²SCAN's_lowest_site_THz": {"100 °C": 120.0, "200 °C": 130.0, "300 °C": 130.0, "400 °C": 130.0}, "share_of_the_network's_resistance_in_r²SCAN": {"100 °C": "0%", "400 °C": "1%"}, "sets_the_barrier_in": ["DD-PBE0"]}, {"step": "the film rearranges about the defect", "top": "a saddle", "sites": ["In3Zn"], "O_moves_Å": 0.36, "film's_change": {"furthest_move": "Zn by 2.04 Å", "move_over_0.5_Å": "1 Zn", "bonds_broken": "2 Zn–O", "bonds_made": "1 Zn–O"}, "moving_O's_metals": "Ga at 1.88 Å (4 O), In at 2.11 Å (4 O), Zn at 2.36 Å (4 O)", "atoms_within_3.5_Å_of_the_moving_O_xyz": "O 0.00 0.00 0.00; Ga -1.32 -0.75 1.11; In 1.47 -1.44 -0.46; Zn 1.55 1.43 1.06; In -0.94 -0.39 -2.51; O 0.76 -1.58 -2.35; O -1.62 2.50 0.31; O 1.85 -0.06 2.36; O -1.79 -2.49 0.65; O -0.72 -1.18 2.83; O -2.99 0.10 1.00; O 1.29 -2.76 1.08; Ga -3.05 1.47 -0.29; O 0.54 2.49 2.34; O -0.72 1.61 -2.99; Ga 1.00 -1.92 2.75", "imaginary_wavenumber_cm⁻¹": 85, "over_the_lowest_site_eV": {"r²SCAN": 1.25, "HSE06": 1.38, "DD-PBE0": 1.4, "HISS": 1.58, "HSE06, relaxed": 1.37}, "prefactor_from_r²SCAN's_lowest_site_THz": {"100 °C": 600.0, "200 °C": 510.0, "300 °C": 470.0, "400 °C": 450.0}, "share_of_the_network's_resistance_in_r²SCAN": {"100 °C": "0%", "400 °C": "0%"}, "sets_the_barrier_in": ["r²SCAN"]}, {"step": "the film rearranges about the defect", "top": "a saddle", "sites": ["InGa2", "In2Ga2"], "O_moves_Å": 0.49, "film's_change": {"furthest_move": "Ga by 0.62 Å", "move_over_0.5_Å": "1 Ga", "bonds_broken": "1 Ga–O", "bonds_made": "3 Ga–O"}, "moving_O's_metals": "Ga at 1.85 Å (4 O), Ga at 1.90 Å (5 O), In at 2.26 Å (5 O)", "atoms_within_3.5_Å_of_the_moving_O_xyz": "O 0.00 0.00 0.00; Ga 1.35 0.92 -0.85; Ga -1.57 1.04 -0.31; In -0.16 -0.73 2.13; Ga -0.43 -1.32 -2.12; O -0.58 2.48 0.54; O -2.03 -0.73 -1.50; O 2.47 -0.62 -0.92; O 0.12 -2.75 -1.12; O -1.45 -2.19 1.52; O -2.71 0.79 1.12; O 0.77 2.09 -2.20; In 2.10 -2.56 -0.17; O 1.83 -1.43 2.46; O 0.25 1.02 3.24; O 2.74 2.02 -0.31; Ga -0.04 2.53 2.31", "imaginary_wavenumber_cm⁻¹": 104, "over_the_lowest_site_eV": {"r²SCAN": 1.13, "HSE06": 1.44, "DD-PBE0": 1.48, "HISS": 1.74, "HSE06, relaxed": 1.44}, "prefactor_from_r²SCAN's_lowest_site_THz": {"100 °C": 5000.0, "200 °C": 3700.0, "300 °C": 3100.0, "400 °C": 2800.0}, "share_of_the_network's_resistance_in_r²SCAN": {"100 °C": "0%", "400 °C": "0%"}, "sets_the_barrier_in": ["HISS"]}], "long-range_barrier_eV": {"r²SCAN": 1.25, "HSE06": 1.53, "DD-PBE0": 1.57, "HISS": 1.74, "HSE06, relaxed": 1.52}, "its_range_across_methods": {"eV": 0.5, "percent_of_their_mean": 33}, "that_barrier_plus_the_lowest_site's_formation_energy_eV": {"r²SCAN": 3.4, "HSE06": 3.59, "DD-PBE0": 4.36, "HISS": 4.6, "HSE06, relaxed": 3.68}, "plainly_relaxed_vacancies_over_the_lowest_site_in_r²SCAN_eV": {"least": 0.19, "median": 1.12}, "level_(+2/0)_between_the_lowest_forms,_from_the_conduction_edge_eV": {"r²SCAN": 0.2, "HSE06": 0.13, "DD-PBE0": -0.21, "HISS": -0.06, "HSE06, relaxed": 0.09}, "diffusivity": {"100 °C": {"log10_of_D_in_cm²/s": {"HSE06": -20.3, "DD-PBE0": -20.7, "HISS": -22.6, "HSE06, relaxed": -20.1}, "range_in_decades": 5.5, "log10_of_D_at_the_edge": {"HSE06": -20.3, "DD-PBE0": -26.4, "HISS": -24.1, "HSE06, relaxed": -20.1}}, "200 °C": {"log10_of_D_in_cm²/s": {"r²SCAN": -13.7, "HSE06": -16.0, "DD-PBE0": -16.3, "HISS": -17.9}, "range_in_decades": 4.2, "log10_of_D_at_the_edge": {"r²SCAN": -13.7, "HSE06": -16.0, "DD-PBE0": -20.8, "HISS": -19.1}}, "300 °C": {"log10_of_D_in_cm²/s": {"r²SCAN": -11.6, "HSE06": -13.2, "DD-PBE0": -13.4, "HISS": -14.9}, "range_in_decades": 3.3, "log10_of_D_at_the_edge": {"r²SCAN": -11.6, "HSE06": -13.2}}, "400 °C": {"log10_of_D_in_cm²/s": {"r²SCAN": -10.1, "HSE06": -11.3, "DD-PBE0": -11.5, "HISS": -12.8, "HSE06, relaxed": -11.2}, "range_in_decades": 2.7, "log10_of_D_at_the_edge": {"r²SCAN": -10.1, "HSE06": -11.3, "DD-PBE0": -14.6, "HISS": -13.6, "HSE06, relaxed": -11.2}}}, "Arrhenius_fit_of_D": {"activation_energy_eV": {"r²SCAN": 1.17, "HSE06": 1.5, "DD-PBE0": 1.54, "HISS": 1.63, "HSE06, relaxed": 1.48}, "log10_of_D0_in_cm²/s": {"r²SCAN": -1.3, "HSE06": 0.0, "DD-PBE0": 0.1, "HISS": -0.6, "HSE06, relaxed": -0.1}}, "notes": ["The defect was undone at 48 minima of charge +2, and the film gained under 0.05 eV at each.", "At 1 of the converged sites and tops the run in relaxed HSE06 failed or moved away, so the HSE06 single point stands in, plus the others' mean change on relaxing."], "run_times": ["rough r²SCAN relaxations of a search, in our DFT code (174 atoms): 31 s on 8 vCPUs (AMD EPYC).", "rough r²SCAN searches for saddles, from guesses or nudged elastic bands, with their descents, in our DFT code, 210 runs (173 atoms): 20 to 208 s each on one H200.", "rough r²SCAN relaxations of a search, in our DFT code, 139 runs (174 atoms): 8 to 56 s each on one H200.", "r²SCAN relaxation and single point, in our DFT code, 5 runs (173 atoms): 12 to 15 s each on one H200.", "single points in HSE06, DD-PBE0, HISS, with the search for lower states, in our DFT code, 15 runs (173 atoms): 37 to 58 s each on one H200.", "HSE06 relaxation and single point, in our DFT code, 5 runs (173 atoms): 20 to 24 s each on one H200.", "the whole cell's rough r²SCAN force constants, by finite differences, in our DFT code, 15 runs (173 atoms): 120 to 152 s each on one H200.", "r²SCAN saddle search and single point, in our DFT code, 10 runs (173 atoms): 13 to 28 s each on one H200.", "HSE06 saddle search and single point, in our DFT code, 10 runs (173 atoms): 27 to 39 s each on one H200.", "the molecule O₂ in each method, in our DFT code (2 atoms): 291 s on 8 vCPUs (AMD EPYC).", "r²SCAN saddle search and single point, in our DFT code, 13 runs (173 atoms): 209 to 674 s each on 8 vCPUs (AMD EPYC, Intel Xeon).", "single points in HSE06, DD-PBE0, HISS, with the search for lower states, in our DFT code, 13 runs (173 atoms): 39 to 97 s each on one H100.", "HSE06 saddle search and single point, in our DFT code, 12 runs (173 atoms): 29 to 61 s each on one H100.", "the whole cell's rough r²SCAN force constants, by finite differences, in our DFT code, 13 runs (173 atoms): 132 to 211 s each on one H100."]}